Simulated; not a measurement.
{"formula": "Ba3In2OsO9", "space_group": "Immm", "property": "magnetic ground state among collinear orders", "method": {"name": "r²SCAN", "program": "dft", "known_error": "On oxides and halides that come out as metals without a U in our tests, it told rightly whether a magnet has a net moment or is an antiferromagnet in 25 of 44, and gave moments to 32 of 38 that have no magnetic order. Its competing phases and elements may have used any of our builds. Put on one zero, their energies agreed within 0.13 meV per atom in nine of ten, but about one magnetic run in fifty ended in another state."}, "notes": ["The moments are spins alone, and a site's is that within a sphere whose radius is about 0.4 of its atom's shortest bond. That holds only a third to three quarters of a 4d or 5d ion's spin.", "A label such as O2 counts that element's sites, in the structure's order.", "The values with spin–orbit coupling rest on a further run, with no atom moved and the spins started along c. All the others leave it out.", "The polarisation is averaged over about 0.1 eV.", "Without a U, r²SCAN can turn an insulating oxide or halide with moments into a metal.", "The magnetic orders were compared without spin–orbit coupling, which is strong on Os, and can change which is lowest.", "r²SCAN can give a metal moments that are too large, or that the real one lacks, and can choose the wrong order."], "caution": "Some of these results are doubtful; see the notes after them.", "structure": {"cell": {"a": 5.887, "b": 8.304, "c": 17.664}, "sites": [["Ba", "4g", 0, 0.2379, 0], ["Ba", "8l", 0, 0.2561, 0.3379], ["In", "2b", 0, 0.5, 0.5], ["In", "2c", 0.5, 0.5, 0], ["In", "4i", 0, 0, 0.1691], ["Os", "4j", 0.5, 0, 0.3321], ["O", "4h", 0, 0.2419, 0.5], ["O", "8l", 0, 0.2695, 0.1702], ["O", "8m", 0.2498, 0, 0.087], ["O", "8m", 0.2617, 0, 0.2556], ["O", "8m", 0.2684, 0, 0.4087]], "relaxed_in": "r²SCAN", "starting_structure": "a guess, made by putting other elements into another crystal's structure, and relaxing or resizing it with learned potentials"}, "values": {"magnetic_order": "ferromagnetic", "kind_of_order_is_decided_in_this_method": false, "net_moment_μB_per_formula_unit": 2.0, "magnetisation_T": 0.11, "site_moments_μB": {"Os": 0.89, "O2": 0.06, "O4": 0.08, "O5": 0.09}, "spin_polarisation_at_fermi_level_percent": 100, "whole_band_gap_of_the_insulating_spin_eV": 1.55, "with_spin_orbit": {"sizes_of_spin_moments_μB": {"Os": 0.83}, "net_spin_moment_μB_per_formula_unit": 1.91}, "without_it_on_the_same_k_points": {"sizes_of_spin_moments_μB": {"Os": 0.89}, "net_spin_moment_μB_per_formula_unit": 2.0}, "list_of_orders": [{"order": "parallel spins", "energy_meV_per_magnetic_atom": 0}, {"order": "spins opposed in none of the Os–Os pairs at 5.86 Å, none at 5.89 Å and all at 5.93 Å", "energy_meV_per_magnetic_atom": 3.0}, {"order": "spins opposed in 1/4 of the Os–Os pairs at 5.86 Å, none at 5.89 Å and half at 5.93 Å", "energy_meV_per_magnetic_atom": 7.8}, {"order": "spins opposed in half of the Os–Os pairs at 5.86 Å, all at 5.89 Å and all at 5.93 Å", "energy_meV_per_magnetic_atom": 7.8}, {"order": "spins opposed in all of the Os–Os pairs at 5.86 Å, none at 5.89 Å and all at 5.93 Å", "energy_meV_per_magnetic_atom": 27}]}, "ground_state": {"method": "r²SCAN", "program": "dft", "energy_above_hull_meV_per_atom": 0}, "notes_on_the_results": {"notes": ["By their coarse meshes of k-points, the list's energies can be several meV off.", "The magnetic order is undecided, since the lowest states are too close to rank with confidence. One of them has opposed spins and no net moment, and the values are for another.", "This is the lowest state found from ten collinear starts. The list's distances and energies, per Os, are from rougher runs with fewer k-points, on the structure relaxed from parallel spins. The gap depends on the order: in r²SCAN and on the same k-points, another state, with opposed spins and no net moment, has a gap of 0.21 eV. The list leaves out further states, from +11.9 up.", "The ground state's Fermi level lies about 0.3 eV below a gap of about 0.5 eV, with 2 holes between them for every 30 atoms. It is a half-metal, with its gap in the minority spin.", "Spin–orbit coupling takes the ground state's density of states at the Fermi level from 0.34 to 0.17 per eV per atom."]}}